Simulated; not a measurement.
{"formula": "SrInNbO5", "space_group": "C2/c", "property": "effective masses", "method": {"name": "r²SCAN without spin–orbit coupling or phonons, as the bare bands' conductivity masses, averaged over each edge's carriers at 300 K", "program": "The DFT code and BoltzTraP2 26.3.1", "known_error": "We have no test on bands as narrow as its holes', whose masses depend strongly on the functional, and whose real carriers often hop as small polarons, while in our tests the electrons' masses of 12 semiconductors were 8% off HSE06's."}, "notes": ["A carrier's mass is the harmonic mean over directions.", "The distance to the next band is the least at one k-point, among the states within 0.1 eV of the edge.", "Coordinates of k are in the reciprocal axes of the conventional cell.", "The remaining notes are on the crystal's structure and ground state.", "In a wide-gap oxide of Ti, V, Nb, Ta, Mo or W, the gap in r²SCAN is typically 0 to 15% below the measured edge of absorption, by our tests."], "values": {"electron_mass_mₑ": 0.63, "electron_masses_by_direction_mₑ": {"along b": 0.5, "at 6° from [101]": 0.58, "along [10−1]": 0.95}, "electron_density_of_states_mass_mₑ": 0.61, "effective_density_of_conduction_states_at_300_K_per_cm3": 1.2e+19, "conduction_bottom_at": "Γ", "distance_to_the_next_conduction_band_eV": 0.26, "hole_mass_mₑ": 3.0, "hole_masses_by_direction_mₑ": {"at 15° from the normal to the ab plane": 1.7, "at 15° from a": 4.1, "along b": 7.0}, "hole_density_of_states_mass_mₑ": 5.1, "effective_density_of_valence_states_at_300_K_per_cm3": 2.9e+20, "valence_top_at": "near k = (0.29, 0, −0.15)", "distance_to_the_next_valence_band_eV": 0.17}, "structure": {"cell": {"a": 7.104, "b": 9.598, "c": 7.69, "beta": 114.21}, "sites": [["Sr", "4e", 0, 0.3229, 0.25], ["In", "4e", 0, 0.6892, 0.25], ["Nb", "4a", 0, 0, 0], ["O", "4e", 0, 0.0514, 0.25], ["O", "8f", 0.0964, 0.1967, 0.5803], ["O", "8f", 0.2074, 0.4512, 0.9196]], "relaxed_in": "r²SCAN", "starting_structure": "a guess, made by putting other elements into a known structure and scaling its cell"}, "ground_state": {"method": "r²SCAN", "program": "dft", "energy_above_hull_meV_per_atom": 120, "magnetic_order": "none"}, "run_times": {"this_property": ["r²SCAN single point with band energies, 5 runs (16 atoms, 45 k-points): from 10 s (bands at 72 k-points) to 23 s (bands at 320 k-points) on 16 vCPUs (AMD EPYC), summing to 90 s.", "r²SCAN single point with band energies (16 atoms, 45 k-points, bands at 1 k-point): 11 s on 4 vCPUs (AMD EPYC).", "BoltzTraP2, band interpolation and Boltzmann transport (16 atoms, 5 bands, 586 irreducible k-points): 6 s on 4 vCPUs (AMD EPYC).", "Together these used 25 vCPU-minutes."]}}